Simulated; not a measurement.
{"material": "Fm-3m Cu(110) on Cmcm Al₂TiO₅(010)", "family": "metals on semiconductors and insulators", "design": {"substrate": "Al2TiO5", "film": "Cu", "fit": 1}, "method": "One abrupt interface between two stoichiometric slabs in vacuum, at 0 K, with the film strained to the substrate. Indices are on the axes of each space group's standard setting. Each crystal was relaxed beforehand in r²SCAN+rVV10 in VASP. The learned potential PET-MAD ranked its faces and endings, and with D3 chose the arrangement, and but for magnetic metals and some other magnets set the film's thinning and inner displacements and each slab's far face, which DFT holds as they are. r²SCAN+rVV10 in our DFT code (PAW, 480 eV, dipole correction) relaxed up to 6 Å on each side of the interface, and the same atoms of each slab alone, for up to three pairs of endings. The values are those of the pair with the highest work of separation less the cost of its two cuts, which is the potential's less what the bare slabs gain in DFT. Band edges are those of the unstrained bulk crystals in HSE06, plus any spin–orbit shift from r²SCAN in VASP, lined up by the atoms' potentials in each slab's middle, and followed to the interface along any field there.", "check_against_measurements": {"summary": "The barriers were compared with published measurements on 249 pairs, whatever face was measured and with a pair's two barriers related by its measured gap, and were 0.45 eV off for electrons and 0.53 for holes (root mean square), with the largest misses on wide gaps. Their differences between two substrates under one metal beat predicting none, though for electrons only narrowly without the gaps of over 5 eV, but those between two metals on one substrate didn't: they were 0.44 eV off against 0.38, though 70% of those measured at 0.2 eV or more had the right sign. The works were compared with those of 62 pairs, mostly from liquid drops on ceramics or glass and then raised by 28% (the median by which the solid metals' calculated surface energies exceed their liquids' measured surface tensions), and were 0.76 J/m² too high on average, most of all on nitrides, SiC and diamond, and their differences were worse than predicting none (1.04 against 0.54 J/m²). The dipole is unchecked. Where two metals' barriers were calculated to differ by 0.65 eV or more, the measured difference was typically a third of that, so a ranking of metals is the calculation's, and may not hold in real contacts. The 25 electron barriers that were calculated at 0.6 eV or less, with 1.5 eV or more for holes, were 0.5 eV too low on average. About a fifth of the library was added after this comparison: most of its magnets, ordered alloys and semimetals, every crystal of over 24 atoms, and those with Pr, Nd or a noble gas. Eleven electron barriers with those metals, seven of them Cr's, were then 0.77 eV off, or 0.43 without Cr on BN, which was 2.2 eV too low. Three more were stopped unfinished.", "properties": {"electron barrier": {"bar": "missed, with an error in a change of substrate of 0.63 eV, against a bar of 0.40 and 1.31 for predicting no change", "least_change_taken_as_resolved": "0.65 eV"}, "hole barrier": {"bar": "missed, with an error in a change of substrate of 0.80 eV, against a bar of 0.40 and 1.71 for predicting no change", "least_change_taken_as_resolved": "0.8 eV"}}, "failed": {"a barrier's change between two metals on one substrate": "an error of 0.44 eV, against a bar of 0.40 and 0.38 for predicting no change", "work of separation": "an error in a change of 1.04 J/m², against a bar of 0.45 and 0.54 for predicting no change"}}, "known_limit": "Against measurements of liquid metals on crystals with a gap, this method's works of separation did worse than predicting no change. They are those of ideal, clean faces, and can be many times the measured ones, above all on diamond, SiC and nitrides. Our DFT code often warns that a k-mesh, which is shifted off Γ, lacks the crystal's symmetry. For 107 bulk crystals with that warning, the HSE06 gaps were within 0.1 eV of VASP's. Its effect on the slabs is untested.", "warnings": ["Nothing tests how far the two crystals would react in time, or whether this interface could be grown. Other faces, endings or oxygen contents can give very different values."], "caution": "Some of these results are doubtful; see the notes after them.", "substrate": {"formula": "Al2TiO5", "space_group": "Cmcm", "lattice_lengths_A": [3.59, 9.327, 9.641], "face": "(010)", "cells_in_the_ending": 1, "outer_planes_before_relaxing": "O₂, Al₂ at 0.9 Å, TiO₂ at 1.3 Å, O₂ at 1.9 Å", "on_the_relaxed_bare_face": "each element's outermost atom lies at a depth of 0.0 Å for O, 1.0 Å for Ti and 1.1 Å for Al", "hse06_gap_eV": 4.72, "r2scan_rvv10_gap_without_spin_orbit_coupling_eV": 3.43, "spin_orbit_coupling_included": false, "bare_ionisation_energy_eV": 9.01, "bare_electron_affinity_eV": 4.29}, "film": {"formula": "Cu", "space_group": "Fm-3m", "lattice_lengths_A": [3.569, 3.569, 3.569], "face": "(110)", "cells_in_the_ending": 1, "outer_planes_before_relaxing": "Cu, Cu at 1.3 Å, Cu at 2.5 Å", "note": "The lattice lengths are the unstrained crystal's, and the bare levels the strained film's.", "bare_work_function_eV": 4.58}, "fit": "4 cells of Cu(110) on 1 of Al₂TiO₅(010), with [001] along [100], in 34.6 Å² and 104 atoms; the film is strained by +0.6% and −4.5% in the plane and +1.2% along its normal", "values": {"electron_barrier_eV": 0.55, "hole_barrier_eV": 4.17, "work_of_separation_J_per_m2": 1.08, "shortest_distance_across_A": 1.93, "interface_dipole_eV": -0.26}, "standard_errors": {"electron_barrier_eV": 0.2, "hole_barrier_eV": 0.2, "interface_dipole_eV": 0.2}, "definitions": {"electron_barrier_eV": "The substrate's conduction edge less the Fermi level.", "hole_barrier_eV": "The Fermi level less the substrate's valence edge.", "work_of_separation_J_per_m2": "The energy to part the interface into two relaxed slabs, with the film still strained.", "shortest_distance_across_A": "The shortest distance between an atom of the substrate and one of the film.", "interface_dipole_eV": "How far joining raises the film's levels against the substrate's, from where a common vacuum level puts them.", "standard_errors": "Rough allowances for tied endings, a field in a slab, charge in r²SCAN's bands or a semimetal's gap on the k-mesh. They aren't statistical, and leave out the method's own error."}, "search": ["the learned potential PET-MAD, with D3's dispersion, relaxed 32 placings, and has a work of separation of 1.42 J/m² for this one", "Al₂TiO₅ ends, before relaxing and in one cell of its face, in O₂, Al₂ at 0.9 Å, TiO₂ at 1.3 Å, O₂ at 1.9 Å"], "other_endings": [], "bonding": "shortest distance across 1.93 Å (Cu–O, the film's atom first); contacts within 1.17 times their covalent radii and 0.7 Å of both atoms' shortest: Cu–O 5.8 per nm² at 1.93 Å, Cu–Al 5.8 per nm² at 2.86–2.87 Å", "structure": {"cell_A": [[3.59, 0.0, 0.0], [0.0, 9.641, 0.0], [0.0, 0.0, 44.8]], "symbols": "O O Al Al Ti O O O O O O Ti Al Al O O O O Al Al Ti O O O O O O Ti Al Al O O O O Al Al Ti O O O O O O Ti Al Al O O O O Al Al Ti O O O O O O Ti Al Al O O Cu Cu Cu Cu Cu Cu Cu Cu Cu Cu Cu Cu Cu Cu Cu Cu Cu Cu Cu Cu Cu Cu Cu Cu Cu Cu Cu Cu Cu Cu Cu Cu Cu Cu Cu Cu Cu Cu Cu Cu", "substrate_atoms": 64, "positions_from_the_learned_potential_A": [[3.59, 3.85, 6.95], [3.59, 0.97, 6.95], [3.59, 9.21, 8.03], [3.59, 5.26, 8.03], [3.59, 2.41, 7.98], [1.79, 5.52, 8.22], [1.79, 8.95, 8.23], [3.59, 7.23, 8.68], [1.79, 2.41, 8.91], [3.59, 4.2, 9.53], [3.59, 0.62, 9.54], [1.79, 7.23, 9.49], [1.79, 0.65, 9.91], [1.79, 4.17, 9.91], [1.79, 5.93, 10.77], [1.79, 8.53, 10.77], [1.79, 3.68, 11.64], [1.79, 1.14, 11.64], [1.8, 9.1, 12.52], [1.8, 5.36, 12.52], [1.8, 2.41, 12.93], [0.0, 5.46, 12.95], [0.0, 9.0, 12.95], [1.8, 7.23, 13.39], [0.0, 2.41, 13.68], [1.8, 4.18, 14.12], [1.8, 0.64, 14.12], [0.0, 7.23, 14.14], [0.0, 0.54, 14.56], [0.0, 4.28, 14.56], [0.0, 5.95, 15.45], [0.0, 8.51, 15.45], [3.59, 3.69, 16.28], [3.59, 1.13, 16.28], [3.59, 9.1, 17.18], [3.59, 5.36, 17.18], [0.0, 2.41, 17.6], [1.8, 5.46, 17.62], [1.8, 9.0, 17.62], [0.0, 7.23, 18.06], [1.8, 2.41, 18.35], [3.59, 4.18, 18.79], [3.59, 0.64, 18.79], [1.8, 7.23, 18.81], [1.8, 0.54, 19.22], [1.8, 4.28, 19.22], [1.8, 5.95, 20.12], [1.79, 8.51, 20.12], [1.79, 3.71, 21.0], [1.79, 1.11, 21.0], [1.8, 9.05, 21.83], [1.8, 5.41, 21.82], [1.8, 2.41, 22.25], [0.0, 5.44, 22.28], [0.0, 9.02, 22.28], [1.8, 7.23, 22.75], [0.0, 2.41, 23.04], [1.8, 4.14, 23.56], [1.8, 0.68, 23.55], [0.0, 7.23, 23.55], [0.0, 0.52, 23.81], [0.0, 4.3, 23.81], [0.0, 5.86, 24.76], [3.59, 8.6, 24.76], [1.78, 2.39, 37.85], [3.58, 1.19, 36.69], [1.78, 2.4, 35.39], [3.58, 1.19, 34.14], [1.78, 2.4, 32.89], [3.58, 1.19, 31.63], [1.78, 2.4, 30.35], [3.58, 1.2, 29.12], [1.78, 2.4, 27.77], [3.58, 1.22, 26.61], [1.78, 4.8, 37.85], [3.58, 3.6, 36.69], [1.78, 4.81, 35.39], [3.58, 3.6, 34.14], [1.78, 4.81, 32.89], [3.58, 3.6, 31.63], [1.78, 4.81, 30.38], [3.58, 3.6, 29.11], [1.78, 4.79, 27.85], [3.58, 3.57, 26.61], [1.78, 7.21, 37.85], [3.58, 6.01, 36.69], [1.78, 7.22, 35.39], [3.58, 6.01, 34.14], [1.78, 7.22, 32.89], [3.58, 6.01, 31.63], [1.78, 7.22, 30.4], [3.58, 6.01, 29.1], [1.78, 7.22, 27.89], [3.57, 5.99, 26.68], [1.78, 9.62, 37.85], [3.58, 8.42, 36.69], [1.78, 9.63, 35.39], [3.58, 8.42, 34.14], [1.78, 9.63, 32.89], [3.58, 8.42, 31.63], [1.78, 9.63, 30.39], [3.58, 8.43, 29.11], [1.78, 0.0, 27.86], [3.58, 8.45, 26.68]], "relaxed_positions_A": [[3.59, 3.85, 6.95], [3.59, 0.97, 6.95], [3.59, 9.21, 8.03], [3.59, 5.26, 8.03], [3.59, 2.41, 7.98], [1.79, 5.52, 8.22], [1.79, 8.95, 8.23], [3.59, 7.23, 8.68], [1.79, 2.41, 8.91], [3.59, 4.2, 9.53], [3.59, 0.62, 9.54], [1.79, 7.23, 9.49], [1.79, 0.65, 9.91], [1.79, 4.17, 9.91], [1.79, 5.93, 10.77], [1.79, 8.53, 10.77], [1.79, 3.68, 11.64], [1.79, 1.14, 11.64], [1.8, 9.1, 12.52], [1.8, 5.36, 12.52], [1.8, 2.41, 12.93], [0.0, 5.46, 12.95], [0.0, 9.0, 12.95], [1.8, 7.23, 13.39], [0.0, 2.41, 13.68], [1.8, 4.18, 14.12], [1.8, 0.64, 14.12], [0.0, 7.23, 14.14], [0.0, 0.54, 14.56], [0.0, 4.28, 14.56], [0.0, 5.95, 15.45], [0.0, 8.51, 15.45], [3.59, 3.69, 16.28], [3.59, 1.13, 16.28], [3.59, 9.1, 17.18], [3.59, 5.36, 17.18], [0.0, 2.41, 17.6], [1.8, 5.46, 17.62], [1.8, 9.0, 17.62], [0.0, 7.23, 18.06], [1.8, 2.41, 18.35], [3.59, 4.18, 18.79], [3.59, 0.64, 18.79], [1.8, 7.23, 18.81], [1.8, 0.54, 19.22], [1.8, 4.28, 19.22], [1.8, 5.95, 20.11], [1.8, 8.51, 20.11], [1.79, 3.7, 20.96], [1.8, 1.12, 20.96], [1.8, 9.07, 21.83], [1.8, 5.39, 21.83], [1.79, 2.41, 22.26], [0.0, 5.42, 22.26], [-0.0, 9.04, 22.26], [1.79, 7.23, 22.72], [-0.0, 2.41, 23.03], [1.79, 4.14, 23.5], [1.79, 0.68, 23.51], [-0.0, 7.23, 23.54], [-0.0, 0.51, 23.84], [-0.0, 4.31, 23.84], [-0.0, 5.88, 24.75], [3.59, 8.58, 24.76], [1.78, 2.39, 37.91], [3.58, 1.19, 36.76], [1.78, 2.4, 35.46], [3.58, 1.19, 34.21], [1.78, 2.4, 32.96], [3.58, 1.2, 31.68], [1.78, 2.4, 30.37], [3.58, 1.2, 29.13], [1.78, 2.4, 27.78], [3.58, 1.23, 26.61], [1.78, 4.8, 37.91], [3.58, 3.6, 36.76], [1.78, 4.81, 35.46], [3.58, 3.6, 34.21], [1.78, 4.81, 32.96], [3.58, 3.6, 31.68], [1.78, 4.8, 30.41], [3.58, 3.6, 29.13], [1.78, 4.79, 27.86], [3.58, 3.57, 26.61], [1.78, 7.21, 37.91], [3.58, 6.01, 36.76], [1.78, 7.22, 35.46], [3.58, 6.01, 34.21], [1.78, 7.22, 32.96], [3.58, 6.01, 31.67], [1.78, 7.22, 30.42], [3.58, 6.01, 29.13], [1.78, 7.22, 27.88], [3.58, 5.98, 26.68], [1.78, 9.63, 37.91], [3.58, 8.42, 36.76], [1.78, 9.63, 35.46], [3.58, 8.42, 34.21], [1.78, 9.63, 32.96], [3.58, 8.43, 31.67], [1.78, 9.63, 30.41], [3.58, 8.43, 29.13], [1.78, 0.01, 27.86], [3.58, 8.46, 26.68]], "largest_force_eV_per_A": 0.017}, "notes_on_the_results": {"warnings": ["The Fermi level has reached r²SCAN's own conduction band, whose carriers hold it back, so the barriers are less sure. The edges are read just behind the relaxed atoms."]}, "run_times": ["structure search with the learned potential PET-MAD and D3 (104 atoms): 197 s on 16 vCPUs (Intel Xeon).", "r²SCAN+rVV10 potentials and edges of a bulk crystal in our DFT code (16 atoms): 7 s on 16 vCPUs (AMD EPYC).", "HSE06 band edges of a bulk crystal in our DFT code (16 atoms): 11 s on 16 vCPUs (AMD EPYC).", "r²SCAN+rVV10 relaxation of a slab in our DFT code, 3 runs (40 to 104 atoms): 58 to 285 s each on 16 vCPUs (Intel Xeon).", "r²SCAN+rVV10 single point of a slab in our DFT code, 3 runs (40 to 104 atoms): 49 to 419 s each on 16 vCPUs (Intel Xeon)."]}